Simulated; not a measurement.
{"material": "amorphous Si₈₁Ta₁₉ oxynitride with 28% N", "family": "silicate, aluminate and oxynitride glasses", "design": {"Al": 0, "Mg": 0, "Sr": 0, "La": 0, "Y": 0, "Sc": 0, "Ta": 19, "Ti": 0, "nitrogen": 28}, "nominal_atomic_percent": {"Si": 28.54, "Ta": 6.7, "O": 46.63, "N": 18.13}, "method": "One small cell of this glass, which a learned potential quenched from the melt. r²SCAN in the DFT code relaxed the atoms without spin, in a cell whose volume the potential had set, and HSE06 was run on the result. A gap lies between a cell's highest filled and lowest empty levels at Γ, so tail and defect states count. The formation energy is from the elements' crystals and O₂ and N₂ molecules, with no correction. The quench is many orders of magnitude faster than any real melt's, and the glass has no hydrogen or pores, so a deposited film may be denser or lighter. This composition may crystallise, unmix or lose nitrogen when it is really melted.", "check_against_measurements": "None of these values has been checked against measurements.", "atoms_in_the_cell": {"N": 14, "O": 38, "Si": 22, "Ta": 6}, "shows_crystalline_order": false, "formation_energy_ev_per_atom": -2.315, "r2scan_gap_ev": 2.932, "hse06_gap_ev": 3.886, "relaxation": {"converged": true, "steps": 13, "energy_change_ev": -0.427, "largest_force_left_ev_per_angstrom": 0.047}, "structure_from_the_learned_potential": {"cubic_cell_side_angstrom": 10.386, "positions_angstrom": {"N": [[7.772, 5.035, 9.64], [5.407, 0.468, 6.753], [0.907, 2.249, 1.114], [9.368, 1.166, 3.331], [9.025, 10.366, 1.083], [0.071, 1.459, 8.087], [0.024, 4.119, 9.261], [2.584, 1.155, 5.758], [1.44, 8.655, 7.679], [8.56, 6.821, 4.666], [7.555, 9.038, 2.957], [10.145, 8.135, 2.557], [9.112, 4.947, 7.084], [1.434, 10.345, 1.974]], "O": [[5.161, 0.802, 9.303], [2.827, 2.033, 3.215], [7.895, 1.092, 5.758], [7.001, 2.721, 7.846], [10.02, 6.793, 8.919], [6.303, 8.783, 5.209], [6.776, 6.364, 6.667], [3.585, 8.923, 5.504], [4.709, 0.386, 4.173], [1.143, 8.367, 0.069], [4.73, 2.914, 4.869], [8.073, 7.497, 0.707], [8.315, 2.323, 10.059], [5.8, 6.1, 1.033], [4.163, 2.663, 7.703], [3.69, 1.572, 0.879], [1.802, 3.537, 6.938], [3.63, 5.55, 2.67], [6.321, 7.237, 9.112], [0.828, 5.824, 3.468], [10.321, 0.047, 5.682], [7.678, 0.32, 8.26], [4.399, 7.556, 7.318], [9.642, 9.288, 9.037], [6.867, 2.082, 3.6], [2.576, 3.733, 9.736], [2.473, 5.871, 7.222], [2.31, 7.554, 2.147], [1.007, 7.579, 5.184], [9.912, 2.688, 5.552], [6.224, 0.836, 1.263], [5.926, 6.834, 3.55], [5.82, 3.094, 10.299], [1.439, 5.049, 1.155], [5.856, 4.305, 2.901], [2.852, 0.439, 8.298], [4.934, 5.165, 8.185], [7.19, 4.272, 5.152]], "Si": [[3.676, 1.649, 4.553], [4.3, 1.053, 7.943], [1.118, 3.766, 0.173], [5.188, 1.619, 0.284], [6.152, 3.418, 4.213], [9.297, 5.344, 8.788], [10.287, 7.096, 4.039], [2.36, 1.447, 1.78], [5.259, 5.745, 2.529], [8.715, 8.62, 1.722], [5.603, 6.614, 7.781], [7.107, 7.818, 4.144], [6.962, 1.202, 7.093], [2.057, 5.941, 2.37], [6.993, 6.455, 10.364], [9.393, 1.231, 5.053], [5.013, 9.756, 5.442], [7.967, 5.549, 5.885], [10.334, 0.908, 1.928], [0.432, 8.204, 9.003], [7.19, 3.347, 9.412], [1.209, 8.648, 1.684]], "Ta": [[0.028, 3.329, 7.298], [7.504, 0.605, 2.616], [2.514, 7.632, 6.487], [9.129, 0.685, 9.338], [1.429, 0.326, 6.949], [3.247, 4.246, 8.07]]}}, "structure_relaxed_by_dft": {"cubic_cell_side_angstrom": 10.386, "positions_angstrom": {"N": [[7.727, 5.026, 9.628], [5.433, 0.523, 6.731], [0.908, 2.224, 1.096], [9.385, 1.195, 3.32], [9.022, 10.346, 1.116], [0.104, 1.438, 8.05], [0.02, 4.111, 9.277], [2.599, 1.413, 5.609], [1.469, 8.489, 7.819], [8.517, 6.831, 4.694], [7.537, 9.044, 3.005], [10.119, 8.127, 2.601], [9.132, 4.927, 7.096], [1.444, 10.33, 1.997]], "O": [[5.234, 0.711, 9.284], [2.927, 2.11, 3.055], [7.944, 1.117, 5.721], [6.987, 2.713, 7.831], [9.927, 6.773, 9.023], [6.096, 8.749, 5.175], [6.76, 6.3, 6.668], [3.306, 9.265, 5.817], [4.63, 0.374, 4.172], [1.11, 8.265, 0.175], [4.797, 2.981, 4.785], [8.012, 7.5, 0.748], [8.307, 2.297, 9.998], [5.731, 6.114, 0.976], [4.207, 2.662, 7.813], [3.685, 1.462, 0.756], [1.86, 3.562, 7.01], [3.611, 5.518, 2.672], [6.302, 7.275, 9.079], [0.794, 5.808, 3.518], [0.047, 0.123, 5.608], [7.745, 0.281, 8.155], [4.421, 7.507, 7.114], [9.691, 9.296, 9.124], [6.879, 2.082, 3.568], [2.583, 3.759, 9.837], [2.434, 5.861, 7.396], [2.3, 7.55, 2.262], [0.971, 7.572, 5.222], [9.947, 2.751, 5.548], [6.238, 0.819, 1.269], [5.903, 6.831, 3.501], [5.802, 3.051, 10.278], [1.382, 5.058, 1.202], [5.911, 4.325, 2.824], [2.886, 0.434, 8.174], [4.894, 5.221, 8.274], [7.242, 4.278, 5.106]], "Si": [[3.742, 1.764, 4.418], [4.352, 1.05, 7.969], [1.082, 3.784, 0.206], [5.22, 1.559, 0.255], [6.228, 3.456, 4.139], [9.279, 5.308, 8.791], [10.255, 7.097, 4.079], [2.375, 1.41, 1.695], [5.235, 5.744, 2.48], [8.695, 8.614, 1.752], [5.589, 6.619, 7.756], [7.031, 7.825, 4.159], [7.001, 1.221, 7.052], [2.026, 5.932, 2.422], [6.952, 6.466, 10.335], [9.458, 1.293, 5.045], [4.898, 9.815, 5.497], [7.991, 5.529, 5.914], [10.34, 0.891, 1.933], [0.41, 8.138, 9.106], [7.176, 3.333, 9.408], [1.198, 8.625, 1.758]], "Ta": [[0.085, 3.272, 7.318], [7.539, 0.6, 2.619], [2.441, 7.538, 6.589], [9.171, 0.693, 9.251], [1.721, 0.22, 6.63], [3.267, 4.231, 8.174]]}}, "run_times": ["a learned potential's quench at 7 K/ps in LAMMPS, 4 melts to a run, 4 runs (400 to 403 atoms): 3,954 to 4,031 s each on 4 vCPUs (Intel Xeon).", "a learned potential's quench of 6 small cells in LAMMPS (82 atoms): 208 s on 4 vCPUs (AMD EPYC).", "r²SCAN relaxation, 6 runs (77 to 82 atoms): 39 to 84 s each on 16 vCPUs (AMD EPYC).", "r²SCAN single point, 6 runs (77 to 82 atoms): 5 to 9 s each on 16 vCPUs (AMD EPYC, Intel Xeon).", "HSE06 single point, 6 runs (77 to 82 atoms): 11 to 20 s each on 16 vCPUs (AMD EPYC, Intel Xeon)."]}